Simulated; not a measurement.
{"material": "amorphous Ge₂₄As₅S₃₅.₅Te₃₅.₅", "family": "chalcogenide glasses", "design": {"Ge": 24, "As": 5, "Sb": 0, "Si": 0, "Ga": 0, "chalcogens": {"Te": 50, "S": 50}}, "nominal_atomic_percent": {"Ge": 24, "As": 5, "S": 35.5, "Te": 35.5}, "method": "One small cell of this glass, which a learned potential quenched from the melt. r²SCAN-D3 in the DFT code relaxed the atoms without spin, in a cell whose volume the potential had set, and HSE06 was run on the result. A gap lies between a cell's highest filled and lowest empty levels at Γ. The gap without tail states leaves about four orbitals per hundred atoms out of each band. The formation energy is from the elements' crystals, with no correction. The quench is many orders of magnitude faster than any real melt's, and the glass has no hydrogen or pores, so a deposited film may be denser or lighter. This composition may crystallise or unmix when it is really melted. In tests r²SCAN-D3 lowered the potential's resting cells by 20 to 75 meV/atom, so the potential's structures are approximate.", "check_against_measurements": "None of these values has been checked against measurements.", "atoms_in_the_cell": {"As": 4, "Ge": 19, "S": 28, "Te": 28}, "shows_crystalline_order": false, "formation_energy_ev_per_atom": -0.102, "r2scan_gap_ev": 0.657, "r2scan_gap_without_tail_states_ev": 1.346, "hse06_gap_ev": 0.964, "hse06_gap_without_tail_states_ev": 1.811, "relaxation": {"converged": true, "steps": 16, "energy_change_ev": -1.833, "largest_force_left_ev_per_angstrom": 0.046}, "structure_from_the_learned_potential": {"cubic_cell_side_angstrom": 13.59, "positions_angstrom": {"As": [[6.895, 1.48, 1.621], [11.238, 12.505, 11.302], [6.335, 10.196, 3.325], [8.598, 7.937, 9.114]], "Ge": [[3.644, 4.665, 10.398], [8.736, 11.778, 9.229], [3.813, 7.63, 3.846], [4.209, 3.972, 6.285], [2.357, 12.961, 11.705], [6.871, 13.148, 8.343], [4.52, 1.519, 4.546], [11.662, 2.619, 10.836], [5.856, 13.26, 11.655], [9.589, 6.238, 0.958], [2.759, 6.606, 12.467], [4.75, 8.108, 1.168], [0.135, 0.006, 0.744], [11.447, 5.645, 9.162], [0.524, 3.51, 9.489], [1.427, 9.546, 10.545], [4.078, 11.507, 9.283], [7.544, 13.396, 4.685], [12.513, 5.9, 12.487]], "S": [[2.652, 2.92, 9.429], [4.467, 6.172, 2.243], [8.448, 1.23, 3.235], [11.059, 4.749, 0.161], [5.228, 11.911, 7.43], [4.048, 0.461, 12.697], [5.51, 11.149, 10.97], [13.493, 3.904, 11.706], [2.012, 10.887, 12.389], [10.489, 13.147, 9.108], [4.384, 8.169, 12.587], [8.288, 3.026, 0.778], [3.745, 1.667, 6.598], [3.335, 9.34, 2.409], [10.153, 4.007, 9.984], [3.667, 4.558, 12.644], [6.343, 1.065, 9.963], [2.369, 6.508, 10.253], [5.386, 13.104, 4.129], [0.611, 0.654, 12.238], [7.827, 0.781, 6.687], [12.836, 1.724, 9.159], [11.723, 7.169, 10.816], [3.038, 9.608, 8.874], [6.834, 8.912, 1.508], [13.426, 5.181, 8.179], [5.714, 3.385, 4.531], [2.605, 13.155, 9.504]], "Te": [[12.496, 1.996, 1.94], [9.813, 6.463, 7.311], [11.588, 5.002, 4.18], [1.741, 6.996, 5.253], [12.873, 8.969, 7.086], [0.709, 7.153, 0.36], [10.359, 1.124, 12.484], [12.929, 10.637, 9.292], [8.694, 11.128, 4.089], [9.008, 5.651, 3.424], [2.692, 1.812, 2.713], [1.847, 4.302, 4.78], [7.561, 12.984, 0.048], [8.911, 9.941, 7.422], [11.642, 8.502, 3.51], [12.264, 0.782, 4.392], [11.999, 11.693, 0.634], [13.329, 10.716, 3.249], [10.962, 2.804, 5.746], [1.257, 10.296, 5.662], [9.211, 10.803, 11.609], [7.285, 3.756, 12.259], [10.623, 8.623, 0.932], [6.005, 4.72, 9.2], [7.553, 6.416, 12.918], [2.22, 12.751, 2.104], [6.022, 7.443, 8.769], [5.871, 8.388, 5.242]]}}, "structure_relaxed_by_dft": {"cubic_cell_side_angstrom": 13.59, "positions_angstrom": {"As": [[6.917, 1.621, 1.681], [11.277, 12.476, 10.828], [6.042, 10.308, 3.314], [8.789, 7.831, 9.272]], "Ge": [[3.854, 4.503, 10.482], [8.621, 11.709, 9.077], [3.709, 7.674, 3.645], [3.799, 4.004, 6.356], [2.358, 12.838, 12.066], [6.744, 13.171, 8.446], [4.396, 1.76, 4.548], [11.706, 2.407, 10.718], [5.887, 13.201, 11.917], [9.727, 6.295, 0.72], [2.93, 6.442, 12.476], [4.862, 8.196, 1.052], [13.452, 0.084, 0.985], [11.659, 5.511, 8.979], [0.697, 3.399, 9.465], [1.446, 9.34, 10.774], [4.078, 11.419, 9.484], [7.302, 13.492, 4.711], [12.693, 5.783, 12.333]], "S": [[2.805, 2.793, 9.489], [4.557, 6.243, 2.108], [8.346, 1.412, 3.422], [11.154, 4.704, 13.542], [5.036, 12.069, 7.572], [4.107, 0.261, 13.09], [5.66, 11.149, 11.086], [13.524, 3.728, 11.639], [1.938, 10.773, 12.607], [10.424, 13.01, 8.766], [4.431, 8.109, 12.487], [8.443, 3.073, 0.897], [3.436, 1.68, 6.5], [3.303, 9.363, 2.173], [10.379, 3.865, 9.7], [3.86, 4.41, 12.718], [6.246, 1.012, 10.137], [2.563, 6.311, 10.27], [5.216, 13.352, 3.935], [0.716, 0.701, 12.604], [7.631, 0.82, 6.752], [13.119, 1.536, 9.174], [11.998, 7.033, 10.636], [3.219, 9.472, 9.167], [6.845, 9.126, 1.516], [0.082, 5.015, 8.084], [5.522, 3.625, 4.756], [2.678, 13.101, 9.887]], "Te": [[12.33, 2.208, 2.006], [10.091, 6.605, 7.281], [11.58, 5.295, 4.237], [1.368, 7.064, 4.508], [12.935, 9.041, 7.311], [0.825, 6.938, 0.3], [10.214, 1.006, 12.248], [13.362, 10.884, 9.264], [8.388, 11.194, 4.165], [9.076, 5.81, 3.221], [2.641, 2.354, 2.594], [1.594, 4.082, 4.454], [7.687, 13.035, 0.224], [8.361, 9.691, 7.465], [11.428, 8.577, 3.259], [12.664, 1.143, 4.522], [11.607, 11.91, 0.906], [13.014, 10.984, 3.342], [10.884, 2.968, 5.602], [1.288, 9.862, 5.477], [9.313, 10.785, 11.388], [7.616, 3.667, 12.27], [10.94, 8.59, 0.531], [6.177, 4.497, 9.291], [7.57, 6.367, 12.862], [1.644, 13.022, 2.8], [6.274, 7.237, 8.821], [5.6, 8.499, 5.205]]}}, "run_times": ["a learned potential's quench at 0.5 K/ps in LAMMPS, 4 melts to a run, 4 runs (400 atoms): 5,001 to 7,252 s each on 4 vCPUs (AMD EPYC, Intel Xeon).", "a learned potential's quench of 6 small cells in LAMMPS (79 atoms): 186 s on 4 vCPUs (Intel Xeon).", "r²SCAN-D3 relaxation, 6 runs (79 atoms): 126 to 918 s each on 16 vCPUs (AMD EPYC, Intel Xeon).", "r²SCAN-D3 single point, 6 runs (79 atoms): 11 to 25 s each on 16 vCPUs (AMD EPYC, Intel Xeon).", "HSE06 single point, 6 runs (79 atoms): 24 to 86 s each on 16 vCPUs (AMD EPYC, Intel Xeon)."]}